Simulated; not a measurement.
{"reaction": "VOCl3 + SiH2Cl2 → VH(O)Cl2 + SiHCl3", "what": "Exchange of ligands in the gas: Cl on V changes places with H on the Si of SiH2Cl2.", "about": "One reaction of two uncharged molecules in the gas. The first is a precursor for atomic layer or chemical vapour deposition, a fragment of one or the product of its earlier exchanges, and the other a co-reactant, etchant, by-product or radical that it may meet. Such reactions run where doses overlap, and are only analogues of those on a surface. The reaction was listed by rule, so the same pair may react faster in another way, and its molecules may never have been made. Each is taken as a monomer, though some, such as BH3 and many of Al's, dimerise. Formulas show which atoms are joined, and no multiple bonds.", "method": {"program": "PySCF 2.15.1, in Gaussian basis sets with density fitting. Elements beyond Kr have scalar-relativistic core potentials, and lighter ones no relativity.", "search": "The learned potential OrbMol-v2 searched each molecule's shapes, conformers and spins. It sought the path from random guesses with the bonds half made, and by drawing the free molecules together, and followed each saddle down on both sides. Isomers of one complex are taken to interconvert freely.", "structures": "The lowest few forms of each molecule and the lowest path's saddles were relaxed in ωB97X-D3(BJ), in def2-TZVP with def2-SVP on C and H. So were that path's intermediates, and the reactants' complex and the deepest one where the potential binds them by over 34 kJ/mol, in one whole spin. That functional also gave the harmonic vibrations (by finite differences), the dipoles, the Mayer bond orders and the Hirshfeld charges, whose free atoms are spherical, spin-restricted Hartree–Fock ones.", "energies": "Single points on those structures in def2-TZVPD, with no counterpoise correction. ωB97M-V is the main method, and each molecule has the spin that is lowest in it. Open shells are unrestricted, and so is a singlet saddle, pair's complex or molecule with a partly filled d shell, where ωB97X-D3(BJ) finds that lower. Those states were tested for stability only in that functional, from which the others start. The d⁰ molecules of Cr, Ru and Os were tested too, unless a doubt says otherwise, but are taken as open shells only where all four functionals prefer that by 8 kJ/mol or more, since exact exchange favours it. Other singlet molecules are restricted and untested. r²SCAN has no exact exchange, and usually puts barriers too low. Spin–orbit coupling is left out, but for the levels of free O, OH and halogen atoms, which are from separate first-order PBE0 runs in our DFT code.", "CCSD(T)": "On restricted Hartree–Fock orbitals with a frozen core, in def2-TZVPP, plus MP2's change on going to def2-QZVPP. It isn't extrapolated to a complete basis. Transition metals' outer s and p shells, and the d shells of Ga to Br and In to I, are correlated in these valence bases with no counterpoise correction, which overbinds their saddles and complexes (by up to 26 kJ/mol, or 39%, in a few tests in MP2).", "thermal_terms": "Ideal gases at 1 bar, of rigid rotors with unscaled harmonic vibrations, each in one conformer. The entropy of modes under about 100 cm⁻¹ is damped by Grimme's formula. All the methods share these terms.", "rates": "Transition-state theory from the free reactants over each saddle, with Eckart's tunnelling. That is in series with their meeting, as hard spheres 5 Å across, and with the products' parting, by detailed balance with such a meeting (or for a single product, with its falling apart at kT/h). They're forward rates, in the limit of high pressure, with any complex in a steady state. An error of 10 kJ/mol changes one eightfold at 300 °C. The shared entropies' error can be tenfold too, and isn't in the spread."}, "known_errors": ["Against measurements on small molecules, ωB97M-V missed three of our five marks. Its reaction enthalpies are off by 7 kJ/mol on average (8%) in 27 cases with no transition metal, which passed, and by 20 (24%) in 14 with one, which missed. Its 16 rates of abstraction are off threefold on average, which passed. Its 12 other rates are off twentyfold, and their changes between like cases by 106%, which missed. The worst are its only two of transition metals: Ti(NMe2)4 with NH3 is ten million times too slow, for no known reason, and Fe(CO)4 with H2, which changes spin, 20,000 times too fast. Its 20 activation energies are off by 7 kJ/mol (42%), which missed. In that order CCSD(T), which lacks that Ti case, is off by 6%, 16%, elevenfold, eightfold and 21%. Four more cases have no calculated rate. Nearly all the rates are of silanes and germanes, and none is of Mo, W, Ru, Rh or Ir, nor of an exchange between centres, a silylation, an addition to an oxo or a transfer of O.", "In 47 random cases with a rate, most of them small, a separate search from other random starts gave one over ten times higher in 1 (2%), by 300,000 times, and over ten times lower in 2.", "DFT refines only the potential's lowest saddle for a stage, unless that fails. "], "molecules": {"VOCl3": {"spin": "singlet", "reacting_bonds": ["V–Cl 2.12 Å, order 1.12"], "charges_e": ["V +0.45"], "dipole_D": 0.34, "symmetry_number": 3}, "SiH2Cl2": {"spin": "singlet", "reacting_bonds": ["Si–H 1.47 Å, order 0.94"], "charges_e": ["Si +0.35"], "dipole_D": 1.23, "symmetry_number": 2}, "VH(O)Cl2": {"spin": "singlet", "reacting_bonds": ["V–H 1.59 Å, order 0.93"], "charges_e": ["V +0.46"], "dipole_D": 0.63, "symmetry_number": 1}, "SiHCl3": {"spin": "singlet", "reacting_bonds": ["Si–Cl 2.03 Å, order 1.22"], "charges_e": ["Si +0.35"], "dipole_D": 0.83, "symmetry_number": 3}}, "reaction_enthalpy_at_298_K_kJ_mol": {"ωB97M-V": 24.4, "PW6B95-D3(BJ)": 40.4, "PBE0-D3(BJ)": 41.3, "r²SCAN-D4": 54.4, "CCSD(T)": 39.0, "range": "30.0 kJ/mol, 75% of their mean size", "signs": "agree"}, "of_which_zero_point_kJ_mol": -3.1, "reaction_entropy_at_298_K_J_mol_K": 10.3, "ωB97M-V_reaction_free_energy_at_1_bar_kJ_mol": {"100 °C": 20.5, "200 °C": 19.4, "300 °C": 18.3, "400 °C": 17.1}, "paths": [{"whole_spin": "singlet", "tries": 192, "path": "The lowest found. A lower one may exist.", "stages": [{"saddle_between": "the reactants' complex and the products' complex, by descents in DFT", "imaginary_mode_cm-1": "104i", "enthalpy_over_the_free_reactants_at_298_K_kJ_mol": {"ωB97M-V": 96.7, "PW6B95-D3(BJ)": 87.1, "PBE0-D3(BJ)": 85.5, "r²SCAN-D4": 92.4, "CCSD(T)": 97.1, "range": "11.6 kJ/mol, 13% of their mean size", "signs": "agree"}, "of_which_zero_point_kJ_mol": 4.5, "entropy_at_298_K_J_mol_K": -176.3, "parting": ["V–Cl 2.38 Å, order 0.63", "Si–H 1.63 Å, order 0.44"], "forming": ["V–H 1.71 Å, order 0.47", "Si–Cl 2.29 Å, order 0.69"], "other_bonds_between_the_two": ["V–Si 2.88 Å, order 0.27"], "charge_on_the_first_reactants_atoms_e": -0.04, "structure_Å": "V 0.00 0.00 0.00; Cl -0.65 -0.10 2.29; Cl 1.25 -0.84 -1.54; Cl 0.73 2.00 0.26; O -1.39 0.05 -0.63; Cl 0.53 -3.91 1.21; Si 0.59 -2.00 1.99; H 0.33 -2.32 3.40; H 0.07 -1.64 0.49; Cl 2.43 -1.16 1.79"}]}], "rates": {"°C": [100, 200, 300, 400], "log10_rate_constant_cm3_per_molecule_and_s": {"ωB97M-V": [-29.2, -26.3, -24.3, -22.9], "PW6B95-D3(BJ)": [-27.9, -25.2, -23.4, -22.2], "PBE0-D3(BJ)": [-27.7, -25.0, -23.3, -22.1], "r²SCAN-D4": [-28.6, -25.8, -23.9, -22.6], "CCSD(T)": [-29.3, -26.3, -24.4, -23.0], "range": [1.6, 1.3, 1.1, 0.9]}, "ωB97M-V_log10_chance_per_collision": [-19.7, -16.8, -14.8, -13.5], "ωB97M-V_limited_at_300_°C_by": "a saddle", "ωB97M-V_tunnelling_factor_at_the_highest_saddle": [1.0, 1.0, 1.0, 1.0]}, "run_times": ["search over shapes, conformers and spins, with the learned potential OrbMol-v2, 4 runs (5 atoms): 13 to 17 s each on 4 vCPUs (AMD EPYC, Intel Xeon).", "ωB97X-D3(BJ) relaxations and vibrations, and single points in four functionals, in PySCF, 3 runs (5 atoms): 83 to 162 s each on 8 vCPUs (AMD EPYC, Intel Xeon).", "ωB97X-D3(BJ) relaxations and vibrations, and single points in four functionals, in PySCF (5 atoms): 66 s on 4 vCPUs (AMD EPYC).", "search for a reaction's path, with the learned potential OrbMol-v2, 2 runs (10 atoms): 259 to 314 s each on 16 vCPUs (AMD EPYC).", "ωB97X-D3(BJ) saddle search and vibrations, and single points in four functionals, in PySCF (10 atoms): 1,515 s on 16 vCPUs (AMD EPYC).", "CCSD(T) in a triple-zeta basis, and MP2 in that and a quadruple-zeta one, in PySCF (10 atoms): 2,269 s on 16 vCPUs (AMD EPYC).", "CCSD(T) in a triple-zeta basis, and MP2 in that and a quadruple-zeta one, in PySCF, 2 runs (5 atoms): 205 to 396 s each on 8 vCPUs (AMD EPYC).", "CCSD(T) in a triple-zeta basis, and MP2 in that and a quadruple-zeta one, in PySCF, 2 runs (5 atoms): 63 to 143 s each on 4 vCPUs (AMD EPYC)."]}